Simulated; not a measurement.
{"formula": "Ba3Bi(BO3)3", "space_group": "R-3", "property": "phonon spectrum", "method": {"name": "harmonic phonons by finite displacements in r²SCAN", "program": "The DFT code for the forces and phonopy 4.13 for the interpolation, with our own scripts for the force constants and sums", "known_error": "In our tests of r²SCAN on insulators without moments, the highest optical frequency at Γ, without any longitudinal shift, was typically 1.3% from the measured one (91 crystals) and the entropy at 298 K 1.2% (62), with nine in ten within about 6 and 4%, but one soft polar mode was 30% too low."}, "notes": ["The force constants are from frozen waves at 4 distinct wavevectors, on a superlattice that is at least 16 Å across.", "The LO–TO splitting is from Born charges and ε∞ found by perturbation theory with r²SCAN.", "The optical frequencies at Γ are without the shift of the longitudinal modes.", "The sums over the modes are given whether or not the crystal survives to each temperature, and leave out anharmonicity and thermal expansion.", "An instability between the calculated wavevectors could be missed, as could a weak one to a uniform strain.", "The Debye temperature is that of a Debye spectrum with the same mean frequency, and can lie far from the usual one, which rests on the sound waves.", "The dispersion's lines are in the reciprocal axes of the conventional cell, and run from Γ up to the wave that doubles the primitive cell. A point with * is interpolated, which is least sure for the lowest branches, and can make a real mode imaginary. At ζ = 0 the longitudinal modes have their shift for that direction. Only the lowest and the highest modes are listed, and … stands for the rest.", "Wavevectors q are in the reciprocal axes of the conventional cell. After ≡ comes the shortest equivalent one.", "The vibrations are calculated without spin–orbit coupling, which can shift them with such heavy atoms.", "The remaining notes are on the crystal's structure and ground state.", "With spin–orbit coupling a gap in r²SCAN is usually too narrow, so it needn't be nearer the real one than the gap without."], "structure": {"cell": {"a": 12.983, "c": 9.657}, "sites": [["Ba", "18f", 0.0394, 0.4667, 0.3074], ["Bi", "3a", 0, 0, 0], ["Bi", "3b", 0, 0, 0.5], ["B", "18f", 0.0576, 0.1968, 0.2381], ["O", "18f", 0.0058, 0.2569, 0.1839], ["O", "18f", 0.0386, 0.879, 0.1554], ["O", "18f", 0.0535, 0.1775, 0.3804]], "relaxed_in": "r²SCAN", "starting_structure": "a guess, made by putting other elements into another crystal's structure, and relaxing or resizing it with learned potentials"}, "values": {"has_imaginary_modes": false, "highest_frequency_cm-1": 1317, "optical_frequencies_at_gamma_cm-1": [55, 62, 62, 70, 78, 78, 78, 78, 78, 82, 83, 98, 98, 101, 101, 105, 112, 112, 119, 127, 129, 129, 129, 140, 140, 146, 146, 154, 154, 165, 168, 168, 169, 170, 170, 176, 178, 178, 192, 195, 195, 197, 210, 219, 219, 219, 236, 236, 244, 254, 254, 271, 271, 284, 284, 324, 371, 556, 557, 557, 560, 560, 563, 568, 575, 575, 579, 581, 581, 747, 747, 750, 759, 759, 761, 901, 901, 905, 909, 909, 911, 1140, 1152, 1152, 1166, 1166, 1249, 1267, 1267, 1274, 1274, 1274, 1283], "highest_longitudinal_frequency_at_gamma_cm-1": 1317, "frequencies_at_zone_boundary_cm-1": {"q = (0, 1/2, 1) ≡ (1/2, 1/2, 0)": [21, 50, 53, 56, 59, 65, 66, 68, 72, 73, 78, 82, 83, 88, 89, 97, 103, 103, 110, 110, 115, 116, 119, 125, 125, 134, 138, 139, 145, 147, 152, 158, 158, 165, 167, 173, 176, 179, 179, 182, 183, 191, 193, 194, 199, 202, 211, 218, 226, 234, 240, 251, 259, 275, 280, 289, 305, 308, 337, 370, 553, 556, 556, 559, 563, 567, 568, 570, 575, 579, 581, 586, 748, 749, 754, 759, 760, 762, 901, 904, 906, 908, 909, 911, 1139, 1146, 1152, 1167, 1170, 1249, 1260, 1264, 1269, 1294, 1294, 1312], "q = (1/2, 0, 1/2)": [44, 50, 55, 56, 58, 69, 69, 72, 75, 76, 78, 80, 86, 88, 96, 98, 102, 103, 106, 109, 109, 116, 119, 122, 133, 134, 136, 141, 145, 149, 150, 152, 152, 165, 166, 167, 174, 177, 178, 179, 182, 191, 195, 203, 204, 205, 216, 219, 223, 227, 231, 263, 268, 278, 284, 287, 294, 294, 342, 369, 555, 556, 557, 561, 563, 563, 570, 574, 575, 577, 581, 585, 748, 749, 752, 759, 760, 760, 904, 904, 905, 906, 906, 910, 1154, 1158, 1160, 1161, 1210, 1213, 1257, 1271, 1275, 1290, 1295, 1311], "q = (0, 0, 3/2) ≡ (0, 1, 1/2)": [45, 50, 50, 60, 60, 60, 63, 63, 67, 75, 75, 78, 89, 89, 92, 100, 100, 109, 111, 112, 112, 121, 121, 124, 124, 127, 137, 141, 141, 146, 152, 154, 156, 156, 169, 169, 170, 185, 185, 190, 190, 191, 191, 197, 199, 206, 206, 220, 230, 230, 235, 265, 265, 270, 285, 285, 298, 298, 335, 372, 554, 554, 561, 561, 564, 568, 573, 573, 574, 574, 581, 584, 748, 748, 752, 761, 761, 761, 904, 904, 906, 906, 906, 908, 1155, 1155, 1162, 1162, 1184, 1198, 1266, 1266, 1284, 1296, 1298, 1298]}, "dispersion_cm-1": {"(ζ, 0, 0)": {"ζ = 0": [0, 0, 0, 55, 62, 62, 70, 78, 78, 78, 79, 80, 82, 83, 98, 99, 101, 101, 105, "…", 1267, 1274, 1274, 1275, 1283, 1317], "ζ = 3/4*": [23, 46, 54, 60, 62, 63, 66, 68, 72, 74, 74, 79, 84, 87, 92, "…", 1263, 1270, 1292, 1295, 1313], "ζ = 3/2": [21, 49, 53, 56, 59, 65, 66, 68, 72, 73, 78, 82, 83, 88, 89, "…", 1264, 1269, 1294, 1294, 1312]}, "(ζ, ζ, 0)": {"ζ = 0": [0, 0, 0, 55, 62, 62, 70, 78, 78, 78, 79, 80, 82, 83, 98, 99, 101, 101, 105, "…", 1267, 1274, 1274, 1275, 1283, 1317], "ζ = 1/3*": [32, 41, 43, 59, 63, 65, 68, 70, 72, 74, 77, 79, 81, 85, 90, "…", 1266, 1269, 1289, 1294, 1313], "ζ = 1/2": [21, 49, 53, 56, 59, 65, 66, 68, 72, 73, 78, 82, 83, 88, 89, "…", 1264, 1269, 1294, 1294, 1312]}, "(0, 0, ζ)": {"ζ = 0": [0, 0, 0, 55, 62, 62, 70, 78, 78, 78, 79, 79, 83, 83, 98, 98, 101, 101, 105, 112, 112, 119, 129, "…", 1249, 1267, 1267, 1274, 1274, 1283, 1303], "ζ = 3/4*": [34, 57, 57, 60, 61, 61, 63, 71, 71, 75, 75, 76, 91, 91, 92, 103, 104, 104, 111, 111, 111, 119, "…", 1258, 1259, 1259, 1266, 1292, 1292, 1316], "ζ = 3/2": [45, 50, 50, 60, 60, 60, 63, 63, 67, 75, 75, 78, 89, 89, 92, 100, 100, 109, 111, 113, 113, 121, 121, "…", 1198, 1266, 1266, 1284, 1296, 1298, 1298]}}, "density_of_states": {"bin_width_cm-1": 100, "percent_of_modes": [17, 29, 13, 3, 0, 12, 0, 6, 0, 6, 0, 5, 6, 1]}, "mean_frequency_cm-1": 427, "mean_frequency_by_element_cm-1": {"Ba": 101, "Bi": 100, "B": 878, "O": 422}, "debye_temperature_of_the_mean_frequency_K": 820, "widest_gap_cm-1": 228, "branch_groups": [{"branches": 59, "range_cm-1": [0, 344], "kinetic_energy_percent": {"O": 54, "Ba": 30, "Bi": 10}}, {"branches": 1, "range_cm-1": [368, 372], "kinetic_energy_percent": {"O": 91}}, {"branches": 12, "range_cm-1": [553, 590], "kinetic_energy_percent": {"O": 91}}, {"branches": 6, "range_cm-1": [747, 762], "kinetic_energy_percent": {"B": 80, "O": 20}}, {"branches": 6, "range_cm-1": [901, 911], "kinetic_energy_percent": {"O": 99}}, {"branches": 12, "range_cm-1": [1139, 1317], "kinetic_energy_percent": {"B": 74, "O": 26}}], "zero_point_energy_meV_per_atom": 79.5, "vibrational_free_energy_meV_per_atom": {"50 K": 79, "100 K": 76, "200 K": 63, "298 K": 42, "600 K": -55, "1000 K": -236}, "vibrational_entropy_J_per_K_mol_atoms": {"50 K": 2.8, "100 K": 8.2, "200 K": 17.0, "298 K": 23.5, "600 K": 37.4, "1000 K": 49.1}, "isochoric_heat_capacity_J_per_K_mol_atoms": {"50 K": 5.2, "100 K": 10.4, "200 K": 15.0, "298 K": 17.7, "600 K": 21.9, "1000 K": 23.6}, "isochoric_specific_heat_at_298_K_J_per_g_K": 0.355, "mean_on_site_force_constant_N_per_m": {"Ba": 101, "Bi": 178, "B": 590, "O": 266}, "rms_displacement_along_one_axis_at_298_K_Å": {"Ba": 0.095, "Bi": 0.09, "B": 0.095, "O": 0.123}, "rms_displacement_along_one_axis_at_0_K_Å": {"Ba": 0.038, "Bi": 0.033, "B": 0.056, "O": 0.067}, "rms_displacement_by_axis_at_298_K_Å": {"Ba": {"c": 0.089, "perpendicular to c": 0.098}, "Bi": {"c": 0.103, "perpendicular to c": 0.083}, "B": {"c": 0.088, "perpendicular to c": 0.099}, "O": {"c": 0.111, "perpendicular to c": 0.128}}}, "ground_state": {"method": "r²SCAN", "program": "dft", "energy_above_hull_meV_per_atom": 0, "magnetic_order": "none"}, "notes_on_the_results": {"notes": ["The zone's boundary is listed only where a wave doubles the cell. The softest mode there has 43% of its kinetic energy on Bi, 37% on O and 15% on Ba. O moves furthest.", "The remaining notes are on the crystal's structure and ground state.", "Without spin–orbit coupling, a wide gap in r²SCAN of an oxide of Bi is typically within about 10% of the measured edge of absorption."]}, "run_times": {"this_property": ["r²SCAN single point (32 atoms, 32 k-points): 43 s on 4 vCPUs (Intel Xeon).", "r²SCAN single point, 149 runs: from 8 s (32 atoms, 32 k-points) to 1.9 min (64 atoms, 16 k-points) on 16 vCPUs, summing to 2.2 h.", "r²SCAN DFPT permittivity and Born charges with their ground state (32 atoms, 3×3×3 k-mesh, further k-points of its own for the field's response): 47 s on 16 vCPUs (Intel Xeon).", "phonopy, phonon spectrum and thermal properties from given force constants (32 atoms): 8 s on 4 vCPUs (AMD EPYC).", "phonopy, phonon density of states from given force constants (32 atoms): 4 s on 4 vCPUs (AMD EPYC).", "phonopy, phonon dispersion from given force constants (32 atoms): 2 s on 4 vCPUs (AMD EPYC).", "Together these used 35 vCPU-hours."]}}